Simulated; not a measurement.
{"material": "amorphous As₃₉Si₁₄S₂₈.₇Se₁₈.₃", "family": "chalcogenide glasses", "design": {"Ge": 0, "As": 39, "Sb": 0, "Si": 14, "Ga": 0, "chalcogens": {"S": 61, "Se": 39}}, "nominal_atomic_percent": {"As": 39, "Si": 14, "S": 28.67, "Se": 18.33}, "method": "One small cell of this glass, which a learned potential quenched from the melt. r²SCAN-D3 in the DFT code relaxed the atoms without spin, in a cell whose volume the potential had set, and HSE06 was run on the result. A gap lies between a cell's highest filled and lowest empty levels at Γ. The gap without tail states leaves about four orbitals per hundred atoms out of each band. The formation energy is from the elements' crystals, with no correction. The quench is many orders of magnitude faster than any real melt's, and the glass has no hydrogen or pores, so a deposited film may be denser or lighter. This composition may crystallise or unmix when it is really melted. In tests r²SCAN-D3 lowered the potential's resting cells by 20 to 75 meV/atom, so the potential's structures are approximate.", "check_against_measurements": "None of these values has been checked against measurements.", "atoms_in_the_cell": {"As": 30, "S": 22, "Se": 14, "Si": 11}, "shows_crystalline_order": false, "formation_energy_ev_per_atom": -0.193, "r2scan_gap_ev": 0.554, "r2scan_gap_without_tail_states_ev": 1.647, "hse06_gap_ev": 0.861, "hse06_gap_without_tail_states_ev": 2.139, "relaxation": {"converged": true, "steps": 35, "energy_change_ev": -1.483, "largest_force_left_ev_per_angstrom": 0.039}, "structure_from_the_learned_potential": {"cubic_cell_side_angstrom": 13.189, "positions_angstrom": {"As": [[8.729, 12.693, 10.51], [6.96, 12.688, 8.75], [12.899, 9.628, 4.124], [4.296, 12.689, 11.065], [11.457, 4.842, 6.296], [1.142, 4.928, 3.268], [4.521, 4.883, 5.026], [0.521, 9.788, 11.593], [3.965, 1.351, 7.655], [6.017, 2.111, 6.447], [7.716, 11.08, 12.136], [12.791, 8.021, 9.947], [9.438, 4.059, 7.509], [5.959, 7.154, 3.283], [13.183, 1.801, 6.999], [9.356, 0.635, 0.601], [5.618, 10.804, 9.585], [4.497, 5.69, 1.756], [3.33, 3.701, 8.076], [5.537, 4.416, 7.208], [5.424, 1.23, 9.696], [5.055, 2.6, 4.221], [2.678, 2.007, 4.556], [0.038, 12.117, 4.26], [2.27, 4.182, 5.709], [12.814, 3.905, 8.257], [12.861, 11.68, 10.091], [12.186, 2.887, 4.961], [7.761, 1.252, 11.951], [10.795, 2.856, 9.249]], "S": [[9.436, 6.923, 1.549], [9.383, 6.087, 8.597], [0.8, 8.855, 8.173], [2.639, 10.517, 2.488], [1.769, 11.898, 5.722], [12.57, 0.086, 11.677], [4.116, 7.501, 8.435], [10.171, 4.841, 11.81], [8.068, 4.487, 4.119], [7.228, 4.518, 0.631], [6.369, 8.834, 6.274], [1.575, 12.755, 9.378], [1.049, 3.054, 10.464], [2.715, 9.53, 11.04], [9.081, 11.571, 0.68], [10.562, 3.692, 1.708], [5.027, 11.769, 4.677], [7.864, 7.325, 11.539], [9.092, 7.48, 4.989], [3.107, 8.733, 5.303], [6.778, 4.509, 10.449], [11.044, 9.649, 2.784]], "Se": [[10.149, 1.652, 4.755], [7.735, 1.38, 2.256], [1.296, 6.322, 10.375], [11.549, 9.593, 6.132], [6.037, 12.805, 12.834], [8.468, 11.243, 4.805], [3.934, 11.072, 7.9], [2.843, 1.009, 12.488], [2.471, 6.771, 2.48], [11.205, 0.868, 7.986], [4.536, 6.658, 12.703], [2.159, 2.963, 2.381], [1.285, 12.256, 2.204], [6.403, 9.319, 2.435]], "Si": [[2.342, 8.132, 9.454], [1.174, 1.028, 10.928], [9.884, 9.448, 4.569], [4.364, 9.044, 6.979], [6.468, 10.186, 4.576], [3.14, 10.737, 4.56], [8.265, 6.471, 3.277], [9.157, 2.927, 3.142], [8.629, 5.62, 10.496], [9.314, 5.01, 0.591], [6.539, 5.766, 12.183]]}}, "structure_relaxed_by_dft": {"cubic_cell_side_angstrom": 13.189, "positions_angstrom": {"As": [[8.523, 12.2, 10.618], [6.92, 12.873, 8.858], [12.67, 9.546, 4.331], [4.184, 12.853, 11.161], [11.562, 5.032, 6.188], [1.391, 5.072, 3.465], [5.114, 3.81, 4.131], [0.492, 10.01, 12.051], [3.803, 1.282, 7.722], [5.756, 1.165, 6.143], [6.986, 11.006, 12.285], [12.524, 8.456, 10.409], [9.892, 4.365, 7.893], [5.978, 6.689, 3.364], [13.156, 1.804, 6.928], [9.275, 0.262, 0.703], [5.886, 10.821, 9.539], [4.692, 5.551, 1.552], [3.813, 3.8, 7.61], [6.062, 3.646, 6.453], [5.28, 1.437, 9.745], [4.678, 1.344, 3.895], [2.234, 1.786, 4.321], [13.08, 11.996, 4.383], [2.935, 3.975, 5.255], [0.308, 4.169, 7.691], [12.725, 11.856, 10.518], [12.305, 3.042, 5.004], [8.069, 1.047, 11.903], [11.758, 3.536, 9.348]], "S": [[9.596, 6.878, 1.551], [9.762, 6.666, 8.556], [0.526, 9.157, 8.578], [2.33, 10.311, 2.621], [1.709, 11.951, 5.736], [12.459, 0.526, 11.826], [3.773, 7.433, 8.668], [10.337, 5.282, 11.659], [8.605, 4.421, 4.117], [7.321, 4.602, 0.277], [6.149, 8.544, 6.481], [1.385, 12.719, 9.58], [1.517, 2.964, 10.138], [2.595, 9.652, 11.338], [8.56, 11.316, 0.755], [10.577, 3.536, 1.226], [4.867, 11.491, 4.849], [8.008, 7.752, 11.599], [8.985, 7.516, 4.905], [2.818, 8.64, 5.55], [7.038, 5.052, 10.141], [10.907, 9.845, 2.896]], "Se": [[10.559, 1.553, 4.251], [7.716, 1.49, 2.181], [0.838, 6.602, 10.676], [11.232, 9.756, 6.275], [5.933, 13.163, 12.838], [8.139, 11.137, 4.926], [3.865, 10.954, 8.195], [2.719, 0.887, 12.688], [2.651, 6.681, 2.284], [11.102, 1.503, 8.18], [4.709, 6.881, 12.674], [2.083, 3.12, 2.261], [1.142, 12.18, 2.328], [6.055, 8.976, 2.686]], "Si": [[2.093, 8.285, 9.741], [1.171, 1.153, 11.002], [9.697, 9.519, 4.617], [4.175, 8.958, 7.206], [6.251, 9.869, 4.779], [2.949, 10.579, 4.666], [8.337, 6.372, 3.193], [9.378, 2.876, 2.869], [8.844, 6.21, 10.366], [9.391, 5.101, 0.371], [6.698, 6.091, 11.987]]}}, "run_times": ["a learned potential's quench at 0.5 K/ps in LAMMPS, 4 melts to a run, 4 runs (399 to 401 atoms): 6,047 to 6,168 s each on 4 vCPUs (AMD EPYC).", "a learned potential's quench of 6 small cells in LAMMPS (81 atoms): 267 s on 4 vCPUs (AMD EPYC).", "r²SCAN-D3 relaxation, 6 runs (77 to 82 atoms): 57 to 310 s each on 16 vCPUs (AMD EPYC, Intel Xeon).", "r²SCAN-D3 single point, 6 runs (77 to 82 atoms): 11 to 37 s each on 16 vCPUs (AMD EPYC, Intel Xeon).", "HSE06 single point, 6 runs (77 to 82 atoms): 25 to 60 s each on 16 vCPUs (AMD EPYC, Intel Xeon)."]}